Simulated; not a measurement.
{"formula": "KLi3GeS4", "space_group": "P-1", "property": "Bader charges", "method": {"name": "r²SCAN, with Bader's analysis of the density", "program": "our DFT code", "known_error": "In our tests on over 100 crystals, our DFT code's and VASP's mean charges of an element differed by 0.01 e in the median, and by about 0.3 e at most, in perchlorates, where our DFT code's match a calculation with all the electrons."}, "notes": ["Sites are numbered by element in the order of the structure's list, and are given only where an element's atoms differ by 0.05 e or more.", "A Bader charge is not an oxidation state: in a salt it's usually smaller, and in an alloy it also counts how the atoms share the space.", "Our own script averages the atoms' charges, and gives any maximum of the density on a bond between two like atoms of a non-metal or metalloid to those atoms.", "The remaining notes are on the crystal's structure and ground state.", "The gap in r²SCAN is typically 20 to 30% too narrow, by our tests."], "caution": "The crystal's structure or ground state is in some doubt; see the notes after the results.", "values": {"mean_charges_e": {"K": 0.84, "Li": 0.89, "Ge": 1.45, "S": -1.24}, "charges_of_unlike_sites_e": {"S1": -1.28, "S2": -1.23, "S3": -1.15, "S4": -1.24, "S5": -1.28, "S6": -1.23, "S7": -1.28, "S8": -1.23}, "mean_basin_volumes_Å3": {"K": 21.9, "Li": 3.7, "Ge": 12.8, "S": 36.6}}, "structure": {"cell": {"a": 7.321, "b": 9.129, "c": 11.966, "alpha": 83.79, "beta": 77.96, "gamma": 80.81}, "sites": [["K", "2i", 0.018, 0.1243, 0.1325], ["K", "2i", 0.0352, 0.3583, 0.3751], ["Li", "2i", 0.1523, 0.4535, 0.9026], ["Li", "2i", 0.1684, 0.1781, 0.6495], ["Li", "2i", 0.319, 0.8849, 0.401], ["Li", "2i", 0.4241, 0.0425, 0.8793], ["Li", "2i", 0.4493, 0.5432, 0.3836], ["Li", "2i", 0.485, 0.3184, 0.1166], ["Ge", "2i", 0.1615, 0.7004, 0.1535], ["Ge", "2i", 0.4287, 0.7917, 0.6406], ["S", "2i", 0.1348, 0.2031, 0.8581], ["S", "2i", 0.1663, 0.6947, 0.3388], ["S", "2i", 0.1773, 0.9307, 0.5971], ["S", "2i", 0.19, 0.4721, 0.0982], ["S", "2i", 0.3384, 0.5994, 0.7581], ["S", "2i", 0.3612, 0.837, 0.0411], ["S", "2i", 0.3959, 0.311, 0.5154], ["S", "2i", 0.3937, 0.1009, 0.2726]], "relaxed_in": "r²SCAN", "starting_structure": "a guess, made by putting other elements into another crystal's structure, and relaxing or resizing it with learned potentials"}, "ground_state": {"method": "r²SCAN", "program": "our DFT code", "energy_above_hull_meV_per_atom": 1, "magnetic_order": "none"}, "notes_on_the_results": {"notes": ["The remaining notes are on the crystal's structure and ground state.", "The crystal's relaxation moved far from the starting structure."]}, "run_times": {"this_property": ["Our DFT code, r²SCAN single point with Bader charges (36 atoms, 60 k-points): 38 s on 16 vCPUs (Intel Xeon)."]}}